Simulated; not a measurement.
{"series": "Selective deposition: Hf(NEtMe)₄ [tetrakis(ethylmethylamido)hafnium] on a layer of SiMe₃(NMe₂) [(dimethylamino)trimethylsilane] on each surface", "what_changes": "the surface", "about": "These values are gathered from the members' own records, and the series may have further members that aren't given here. A pair of members is compared in the methods that have both. The methods disagree on it if two put it in opposite orders, each by more than any stated margin, and it's otherwise too close to tell if one is within that margin. Signs are counted likewise. A percentage is null where the mean size is within the margin. Agreement between methods doesn't show that they're right.", "quantities": [{"quantity": "the whole precursor's adsorption energy on the full layer, in eV", "methods_and_checks": ["Plane-wave PAW DFT on slabs in the DFT code. Learned potentials proposed the structures, r²SCAN+rVV10 converged them, and any other method is a single point on those. Energies have no zero-point terms. Each member has the fastest of its searched reactions, by transition-state theory at 250 °C and 10 Pa, so the sort can change along the series. A product can fall back until its by-product leaves, or until a further step uses it up, which is assumed to take a second. An H atom that splits off an arriving molecule on a metal is assumed not to return. The layer is one packing in a small periodic cell, on an ideal slab, and a missing molecule repeats in every cell. A real layer has a range of gaps, and boundaries and dirt, and can spread aside to make room. A co-reactant can also change it, as by hydrolysing a silane's remaining ligands. So these numbers don't say whether a real film grows. No barrier in a layer has been checked against a measurement. Forty cases on layers were searched again, from another seed and with twice the effort. In r²SCAN+rVV10, 76 bound states moved by 0.06 eV on average (5% of the binding), and three were lower by 0.2 to 0.9 eV. 126 reactions' tops moved by 0.15 eV (13% of their mean distance from the gas's level): 12 were lower by 0.2 to 1.3 eV, and 14 higher by 0.2 to 1.0. So the fastest rate at 250 °C moved over a hundredfold on 17 of 75 faces. Both searches share their potentials and their rules for sites, and can miss the same path. These are calculated steps on ideal slabs, and no forecast of whether or where a film grows, even where the methods agree. A rule that we built on such steps called 22 of 50 published cases of selective deposition rightly (44%), where always saying “no selectivity” gets 25."], "members": [{"member": "amorphous HfO₂ with 6.7 OH per nm²", "r²SCAN+rVV10": -0.97, "rev-vdW-DF2": -0.81, "optB88-vdW": -1.31, "HSE06-D3(BJ)": -1.08, "ωB97M-V": -1.13}, {"member": "amorphous SiO₂ with 4.1 OH per nm²", "r²SCAN+rVV10": -0.74, "rev-vdW-DF2": -0.62, "optB88-vdW": -1.07, "HSE06-D3(BJ)": -0.77, "ωB97M-V": -0.9}, {"member": "bare Ru(0001)", "r²SCAN+rVV10": -0.71, "rev-vdW-DF2": -0.61, "optB88-vdW": -0.88}, {"member": "bare W(110)", "r²SCAN+rVV10": -0.78, "rev-vdW-DF2": -0.68, "optB88-vdW": -1.04}], "agreement": {"margin": 0.1, "all methods": {"on_each_member's_sign": {"agree": 4, "disagree": 0}, "on_each_pair's_order": {"agree": 3, "disagree": 0, "too_close_to_tell": 3}}, "rev-vdW-DF2 against r²SCAN+rVV10": {"on_each_member's_sign": {"agree": 4, "disagree": 0}, "on_each_pair's_order": {"agree": 3, "disagree": 0, "too_close_to_tell": 3}, "mean_difference": 0.12, "mean_absolute_difference_as_percent_of_the_mean_size": 15.0, "mean_absolute_difference_in_changes_between_members_as_percent_of_their_mean_size": 24.4}, "optB88-vdW against r²SCAN+rVV10": {"on_each_member's_sign": {"agree": 4, "disagree": 0}, "on_each_pair's_order": {"agree": 3, "disagree": 0, "too_close_to_tell": 3}, "mean_difference": -0.275, "mean_absolute_difference_as_percent_of_the_mean_size": 34.4, "mean_absolute_difference_in_changes_between_members_as_percent_of_their_mean_size": 70.7}, "HSE06-D3(BJ) against r²SCAN+rVV10": {"on_each_member's_sign": {"agree": 2, "disagree": 0}, "on_each_pair's_order": {"agree": 1, "disagree": 0}, "mean_difference": -0.07, "mean_absolute_difference_as_percent_of_the_mean_size": 8.2, "mean_absolute_difference_in_changes_between_members_as_percent_of_their_mean_size": 34.8}, "ωB97M-V against r²SCAN+rVV10": {"on_each_member's_sign": {"agree": 2, "disagree": 0}, "on_each_pair's_order": {"agree": 1, "disagree": 0}, "mean_difference": -0.16, "mean_absolute_difference_as_percent_of_the_mean_size": 18.7, "mean_absolute_difference_in_changes_between_members_as_percent_of_their_mean_size": 0.0}}}, {"quantity": "the energy of the fastest reaction's top on the full layer, from the reactants, in eV", "methods_and_checks": ["Plane-wave PAW DFT on slabs in the DFT code. Learned potentials proposed the structures, r²SCAN+rVV10 converged them, and any other method is a single point on those. Energies have no zero-point terms. Each member has the fastest of its searched reactions, by transition-state theory at 250 °C and 10 Pa, so the sort can change along the series. A product can fall back until its by-product leaves, or until a further step uses it up, which is assumed to take a second. An H atom that splits off an arriving molecule on a metal is assumed not to return. The layer is one packing in a small periodic cell, on an ideal slab, and a missing molecule repeats in every cell. A real layer has a range of gaps, and boundaries and dirt, and can spread aside to make room. A co-reactant can also change it, as by hydrolysing a silane's remaining ligands. So these numbers don't say whether a real film grows. No barrier in a layer has been checked against a measurement. Forty cases on layers were searched again, from another seed and with twice the effort. In r²SCAN+rVV10, 76 bound states moved by 0.06 eV on average (5% of the binding), and three were lower by 0.2 to 0.9 eV. 126 reactions' tops moved by 0.15 eV (13% of their mean distance from the gas's level): 12 were lower by 0.2 to 1.3 eV, and 14 higher by 0.2 to 1.0. So the fastest rate at 250 °C moved over a hundredfold on 17 of 75 faces. Both searches share their potentials and their rules for sites, and can miss the same path. These are calculated steps on ideal slabs, and no forecast of whether or where a film grows, even where the methods agree. A rule that we built on such steps called 22 of 50 published cases of selective deposition rightly (44%), where always saying “no selectivity” gets 25."], "members": [{"member": "amorphous HfO₂ with 6.7 OH per nm²", "note": "O–H* + Hf(NEtMe)₄ → O–Hf(NEtMe)₃* + HNEtMe. Its top is a constrained structure, and no saddle. Somewhere on its path other bonds changed too, or an inhibitor was pushed up.", "r²SCAN+rVV10": 0.68, "rev-vdW-DF2": 0.79, "optB88-vdW": 0.24, "HSE06-D3(BJ)": 0.6, "ωB97M-V": 0.58}, {"member": "amorphous SiO₂ with 4.1 OH per nm²", "note": "O–H* + Hf(NEtMe)₄ → O–Hf(NEtMe)₃* + HNEtMe.", "r²SCAN+rVV10": 1.04, "rev-vdW-DF2": 1.33, "optB88-vdW": 0.75, "HSE06-D3(BJ)": 1.2, "ωB97M-V": 0.7}, {"member": "bare Ru(0001)", "note": "Hf(NEtMe)₄ → C₁₂H₃₁HfN₄* + H*, by C–H scission. Somewhere on its path inhibitors have moved across the face, with no barrier calculated for that.", "r²SCAN+rVV10": -0.01, "rev-vdW-DF2": 0.27, "optB88-vdW": -0.1}, {"member": "bare W(110)", "note": "Hf(NEtMe)₄ → C₁₂H₃₁HfN₄* + H*, by C–H scission. Somewhere on its path inhibitors have moved across the face, with no barrier calculated for that.", "r²SCAN+rVV10": 0.59, "rev-vdW-DF2": 0.77, "optB88-vdW": 0.39}], "agreement": {"margin": 0.1, "all methods": {"on_each_member's_sign": {"agree": 3, "disagree": 0, "too_close_to_tell": 1}, "on_each_pair's_order": {"agree": 5, "disagree": 0, "too_close_to_tell": 1}}, "rev-vdW-DF2 against r²SCAN+rVV10": {"on_each_member's_sign": {"agree": 3, "disagree": 0, "too_close_to_tell": 1}, "on_each_pair's_order": {"agree": 5, "disagree": 0, "too_close_to_tell": 1}, "mean_difference": 0.215, "mean_absolute_difference_as_percent_of_the_mean_size": 37.1, "mean_absolute_difference_in_changes_between_members_as_percent_of_their_mean_size": 19.8}, "optB88-vdW against r²SCAN+rVV10": {"on_each_member's_sign": {"agree": 3, "disagree": 0, "too_close_to_tell": 1}, "on_each_pair's_order": {"agree": 5, "disagree": 0, "too_close_to_tell": 1}, "mean_difference": -0.255, "mean_absolute_difference_as_percent_of_the_mean_size": 44.0, "mean_absolute_difference_in_changes_between_members_as_percent_of_their_mean_size": 35.2}, "HSE06-D3(BJ) against r²SCAN+rVV10": {"on_each_member's_sign": {"agree": 2, "disagree": 0}, "on_each_pair's_order": {"agree": 1, "disagree": 0}, "mean_difference": 0.04, "mean_absolute_difference_as_percent_of_the_mean_size": 14.0, "mean_absolute_difference_in_changes_between_members_as_percent_of_their_mean_size": 66.7}, "ωB97M-V against r²SCAN+rVV10": {"on_each_member's_sign": {"agree": 2, "disagree": 0}, "on_each_pair's_order": {"agree": 1, "disagree": 0}, "mean_difference": -0.22, "mean_absolute_difference_as_percent_of_the_mean_size": 25.6, "mean_absolute_difference_in_changes_between_members_as_percent_of_their_mean_size": 66.7}}}, {"quantity": "the whole precursor's adsorption energy on the layer with one molecule missing, in eV", "methods_and_checks": ["Plane-wave PAW DFT on slabs in the DFT code. Learned potentials proposed the structures, r²SCAN+rVV10 converged them, and any other method is a single point on those. Energies have no zero-point terms. Each member has the fastest of its searched reactions, by transition-state theory at 250 °C and 10 Pa, so the sort can change along the series. A product can fall back until its by-product leaves, or until a further step uses it up, which is assumed to take a second. An H atom that splits off an arriving molecule on a metal is assumed not to return. The layer is one packing in a small periodic cell, on an ideal slab, and a missing molecule repeats in every cell. A real layer has a range of gaps, and boundaries and dirt, and can spread aside to make room. A co-reactant can also change it, as by hydrolysing a silane's remaining ligands. So these numbers don't say whether a real film grows. No barrier in a layer has been checked against a measurement. Forty cases on layers were searched again, from another seed and with twice the effort. In r²SCAN+rVV10, 76 bound states moved by 0.06 eV on average (5% of the binding), and three were lower by 0.2 to 0.9 eV. 126 reactions' tops moved by 0.15 eV (13% of their mean distance from the gas's level): 12 were lower by 0.2 to 1.3 eV, and 14 higher by 0.2 to 1.0. So the fastest rate at 250 °C moved over a hundredfold on 17 of 75 faces. Both searches share their potentials and their rules for sites, and can miss the same path. These are calculated steps on ideal slabs, and no forecast of whether or where a film grows, even where the methods agree. A rule that we built on such steps called 22 of 50 published cases of selective deposition rightly (44%), where always saying “no selectivity” gets 25."], "members": [{"member": "amorphous HfO₂ with 6.7 OH per nm²", "r²SCAN+rVV10": -1.21, "rev-vdW-DF2": -1.02, "optB88-vdW": -1.57, "HSE06-D3(BJ)": -1.41, "ωB97M-V": -1.4}, {"member": "amorphous SiO₂ with 4.1 OH per nm²", "r²SCAN+rVV10": -0.82, "rev-vdW-DF2": -0.75, "optB88-vdW": -1.19, "HSE06-D3(BJ)": -0.92, "ωB97M-V": -0.94}, {"member": "bare Ru(0001)", "r²SCAN+rVV10": -2.83, "rev-vdW-DF2": -2.13, "optB88-vdW": -2.33}, {"member": "bare W(110)", "r²SCAN+rVV10": -2.15, "rev-vdW-DF2": -1.65, "optB88-vdW": -1.88}], "agreement": {"margin": 0.1, "all methods": {"on_each_member's_sign": {"agree": 4, "disagree": 0}, "on_each_pair's_order": {"agree": 6, "disagree": 0}}, "rev-vdW-DF2 against r²SCAN+rVV10": {"on_each_member's_sign": {"agree": 4, "disagree": 0}, "on_each_pair's_order": {"agree": 6, "disagree": 0}, "mean_difference": 0.365, "mean_absolute_difference_as_percent_of_the_mean_size": 20.8, "mean_absolute_difference_in_changes_between_members_as_percent_of_their_mean_size": 31.6}, "optB88-vdW against r²SCAN+rVV10": {"on_each_member's_sign": {"agree": 4, "disagree": 0}, "on_each_pair's_order": {"agree": 6, "disagree": 0}, "mean_difference": 0.01, "mean_absolute_difference_as_percent_of_the_mean_size": 21.4, "mean_absolute_difference_in_changes_between_members_as_percent_of_their_mean_size": 46.5}, "HSE06-D3(BJ) against r²SCAN+rVV10": {"on_each_member's_sign": {"agree": 2, "disagree": 0}, "on_each_pair's_order": {"agree": 1, "disagree": 0}, "mean_difference": -0.15, "mean_absolute_difference_as_percent_of_the_mean_size": 14.8, "mean_absolute_difference_in_changes_between_members_as_percent_of_their_mean_size": 25.6}, "ωB97M-V against r²SCAN+rVV10": {"on_each_member's_sign": {"agree": 2, "disagree": 0}, "on_each_pair's_order": {"agree": 1, "disagree": 0}, "mean_difference": -0.155, "mean_absolute_difference_as_percent_of_the_mean_size": 15.3, "mean_absolute_difference_in_changes_between_members_as_percent_of_their_mean_size": 17.9}}}, {"quantity": "the energy of the fastest reaction's top on the layer with one molecule missing, from the reactants, in eV", "methods_and_checks": ["Plane-wave PAW DFT on slabs in the DFT code. Learned potentials proposed the structures, r²SCAN+rVV10 converged them, and any other method is a single point on those. Energies have no zero-point terms. Each member has the fastest of its searched reactions, by transition-state theory at 250 °C and 10 Pa, so the sort can change along the series. A product can fall back until its by-product leaves, or until a further step uses it up, which is assumed to take a second. An H atom that splits off an arriving molecule on a metal is assumed not to return. The layer is one packing in a small periodic cell, on an ideal slab, and a missing molecule repeats in every cell. A real layer has a range of gaps, and boundaries and dirt, and can spread aside to make room. A co-reactant can also change it, as by hydrolysing a silane's remaining ligands. So these numbers don't say whether a real film grows. No barrier in a layer has been checked against a measurement. Forty cases on layers were searched again, from another seed and with twice the effort. In r²SCAN+rVV10, 76 bound states moved by 0.06 eV on average (5% of the binding), and three were lower by 0.2 to 0.9 eV. 126 reactions' tops moved by 0.15 eV (13% of their mean distance from the gas's level): 12 were lower by 0.2 to 1.3 eV, and 14 higher by 0.2 to 1.0. So the fastest rate at 250 °C moved over a hundredfold on 17 of 75 faces. Both searches share their potentials and their rules for sites, and can miss the same path. These are calculated steps on ideal slabs, and no forecast of whether or where a film grows, even where the methods agree. A rule that we built on such steps called 22 of 50 published cases of selective deposition rightly (44%), where always saying “no selectivity” gets 25."], "members": [{"member": "amorphous HfO₂ with 6.7 OH per nm²", "note": "O–H* + Hf(NEtMe)₄ → O–Hf(NEtMe)₃* + HNEtMe.", "r²SCAN+rVV10": -0.68, "rev-vdW-DF2": -0.12, "optB88-vdW": -0.76, "HSE06-D3(BJ)": -0.74, "ωB97M-V": -0.9}, {"member": "amorphous SiO₂ with 4.1 OH per nm²", "note": "O–H* + Hf(NEtMe)₄ → O–Hf(NEtMe)₃* + HNEtMe. Its top is a constrained structure, and no saddle.", "r²SCAN+rVV10": -0.53, "rev-vdW-DF2": -0.3, "optB88-vdW": -0.82, "HSE06-D3(BJ)": -0.5, "ωB97M-V": -0.66}, {"member": "bare Ru(0001)", "note": "Hf(NEtMe)₄ → C₁₂H₃₁HfN₄* + H*, by C–H scission. Somewhere on its path inhibitors have moved across the face, with no barrier calculated for that.", "r²SCAN+rVV10": -2.38, "rev-vdW-DF2": -1.7, "optB88-vdW": -1.82}, {"member": "bare W(110)", "note": "Hf(NEtMe)₄ → C₁₂H₃₁HfN₄* + H*, by C–H scission.", "r²SCAN+rVV10": -1.71, "rev-vdW-DF2": -1.21, "optB88-vdW": -1.36}], "agreement": {"margin": 0.1, "all methods": {"on_each_member's_sign": {"agree": 4, "disagree": 0}, "on_each_pair's_order": {"agree": 5, "disagree": 1}}, "rev-vdW-DF2 against r²SCAN+rVV10": {"on_each_member's_sign": {"agree": 4, "disagree": 0}, "on_each_pair's_order": {"agree": 5, "disagree": 1}, "mean_difference": 0.492, "mean_absolute_difference_as_percent_of_the_mean_size": 37.2, "mean_absolute_difference_in_changes_between_members_as_percent_of_their_mean_size": 21.4}, "optB88-vdW against r²SCAN+rVV10": {"on_each_member's_sign": {"agree": 4, "disagree": 0}, "on_each_pair's_order": {"agree": 5, "disagree": 0, "too_close_to_tell": 1}, "mean_difference": 0.135, "mean_absolute_difference_as_percent_of_the_mean_size": 24.2, "mean_absolute_difference_in_changes_between_members_as_percent_of_their_mean_size": 45.3}, "HSE06-D3(BJ) against r²SCAN+rVV10": {"on_each_member's_sign": {"agree": 2, "disagree": 0}, "on_each_pair's_order": {"agree": 1, "disagree": 0}, "mean_difference": -0.015, "mean_absolute_difference_as_percent_of_the_mean_size": 7.4, "mean_absolute_difference_in_changes_between_members_as_percent_of_their_mean_size": 60.0}, "ωB97M-V against r²SCAN+rVV10": {"on_each_member's_sign": {"agree": 2, "disagree": 0}, "on_each_pair's_order": {"agree": 1, "disagree": 0}, "mean_difference": -0.175, "mean_absolute_difference_as_percent_of_the_mean_size": 28.9, "mean_absolute_difference_in_changes_between_members_as_percent_of_their_mean_size": 60.0}}}]}